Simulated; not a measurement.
{"series": "Adsorption of H2O on hexagonal La₂O₃(0001), beyond DFT", "what_changes": "how the surface is ended", "about": "These values are gathered from the members' own records, and the series may have further members that aren't given here. A pair of members is compared in the methods that have both. The methods disagree on it if two put it in opposite orders, each by more than any stated margin, and it's otherwise too close to tell if one is within that margin. Signs are counted likewise. A percentage is null where the mean size is within the margin. Agreement between methods doesn't show that they're right.", "quantities": [{"quantity": "adsorption energy, in eV", "methods_and_checks": ["Plane-wave PAW DFT, with one adsorbate in a periodic slab's cell. A learned potential proposed the poses, r²SCAN+rVV10 relaxed the best, and the other functionals took its lowest structure, which they relaxed again on metals and left as it was elsewhere, so another form may be lower in them. Each value is for the lowest structure found in which the adsorbate stays whole, counted from the clean slab and the free adsorbate, and is negative for binding. A member that reacted in every start, or in effect in its lowest structure, is missing. Reactions weren't searched for and no barrier was calculated, so a member with no remark on a lower product may be only metastable too. Members can also differ in their cell, as each one's coverage shows, and unlike surfaces in their slab's thickness and in how fully they're ended. The methods beyond DFT are single points on r²SCAN+rVV10's structures. The RPA takes the whole slab and PBEsol's orbitals, and rSE adds renormalised single excitations. A CCSD(T)-corrected value is RPA+rSE's on the slab, or failing that r²SCAN+rVV10's, plus CCSD(T)'s difference from it on a capped cluster."], "members": [{"member": "bare hexagonal La₂O₃(0001)", "note": "0.8 per nm²; O bonded to the surface's La at 2.66 Å, hydrogen-bonded; in RPA+rSE its class is unchecked against measurements", "RPA+rSE": -0.63, "RPA": -0.57, "r²SCAN+rVV10": -0.7, "rev-vdW-DF2": -0.61, "RPBE-D3": -0.5, "HSE06-D3": -0.7, "ωB97M-V": -0.66}, {"member": "hydroxylated hexagonal La₂O₃(0001), with 10.0 OH per nm²", "note": "0.8 per nm²; O bonded to the surface's La at 2.81 Å, hydrogen-bonded; counted from a metastable form of the clean slab; in r²SCAN+rVV10 its class is unchecked against measurements; in RPA+rSE its class is unchecked against measurements", "RPA+rSE": -0.86, "RPA": -0.74, "r²SCAN+rVV10": -0.96, "rev-vdW-DF2": -0.85, "RPBE-D3": -0.74, "HSE06-D3": -0.91, "ωB97M-V": -0.85}], "agreement": {"margin": 0.05, "all methods": {"on_each_member's_sign": {"agree": 2, "disagree": 0}, "on_each_pair's_order": {"agree": 1, "disagree": 0}}, "RPA against RPA+rSE": {"on_each_member's_sign": {"agree": 2, "disagree": 0}, "on_each_pair's_order": {"agree": 1, "disagree": 0}, "mean_difference": 0.09, "mean_absolute_difference_as_percent_of_the_mean_size": 12.1, "mean_absolute_difference_in_changes_between_members_as_percent_of_their_mean_size": 26.1}, "r²SCAN+rVV10 against RPA+rSE": {"on_each_member's_sign": {"agree": 2, "disagree": 0}, "on_each_pair's_order": {"agree": 1, "disagree": 0}, "mean_difference": -0.085, "mean_absolute_difference_as_percent_of_the_mean_size": 11.4, "mean_absolute_difference_in_changes_between_members_as_percent_of_their_mean_size": 13.0}, "rev-vdW-DF2 against RPA+rSE": {"on_each_member's_sign": {"agree": 2, "disagree": 0}, "on_each_pair's_order": {"agree": 1, "disagree": 0}, "mean_difference": 0.015, "mean_absolute_difference_as_percent_of_the_mean_size": 2.0, "mean_absolute_difference_in_changes_between_members_as_percent_of_their_mean_size": 4.3}, "RPBE-D3 against RPA+rSE": {"on_each_member's_sign": {"agree": 2, "disagree": 0}, "on_each_pair's_order": {"agree": 1, "disagree": 0}, "mean_difference": 0.125, "mean_absolute_difference_as_percent_of_the_mean_size": 16.8, "mean_absolute_difference_in_changes_between_members_as_percent_of_their_mean_size": 4.3}, "HSE06-D3 against RPA+rSE": {"on_each_member's_sign": {"agree": 2, "disagree": 0}, "on_each_pair's_order": {"agree": 1, "disagree": 0}, "mean_difference": -0.06, "mean_absolute_difference_as_percent_of_the_mean_size": 8.1, "mean_absolute_difference_in_changes_between_members_as_percent_of_their_mean_size": 8.7}, "ωB97M-V against RPA+rSE": {"on_each_member's_sign": {"agree": 2, "disagree": 0}, "on_each_pair's_order": {"agree": 1, "disagree": 0}, "mean_difference": -0.01, "mean_absolute_difference_as_percent_of_the_mean_size": 2.7, "mean_absolute_difference_in_changes_between_members_as_percent_of_their_mean_size": 17.4}}}]}